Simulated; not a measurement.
{"formula": "Mg2Ni3As", "space_group": "P6_3/mmc", "property": "magnetic ground state among collinear orders", "method": {"name": "r²SCAN", "program": "dft", "known_error": "On metals of V to Ni other than oxides and halides in our tests, it told rightly whether a magnet has a net moment or is an antiferromagnet in 82 of 96, made strong magnets' net moments 14% too large on average, and gave moments to 13 of 22 that have no magnetic order. Its competing phases and elements may have used any of our builds. Put on one zero, their energies agreed within 0.13 meV per atom in nine of ten, but about one magnetic run in fifty ended in another state."}, "notes": ["The moments are spins alone, and a site's is that within a sphere whose radius is about 0.4 of its atom's shortest bond.", "Plain r²SCAN's moments in the antiferromagnetic metals that we tested were about right where the measured ones are large, but 1 to 2 μB too high where those are about 2 μB or less. Plain r²SCAN also gives moments, small or large, to many metals that have no magnetic order."], "caution": "Some of these results are doubtful; see the notes after them.", "structure": {"cell": {"a": 4.976, "c": 7.485}, "sites": [["Mg", "4f", "1/3", "2/3", 0.0635], ["Ni", "6h", 0.8288, 0.6576, 0.25], ["As", "2a", 0, 0, 0]], "relaxed_in": "r²SCAN", "starting_structure": "a guess, made by putting other elements into another crystal's structure, and relaxing or resizing it with learned potentials"}, "values": {"magnetic_order": "antiferromagnetic", "kind_of_order_is_decided_in_this_method": false, "net_moment_μB_per_formula_unit": 0.0, "site_moments_μB": {"Ni": [0.15, -0.15]}, "list_of_orders": [{"order": "the ground state's order (spins opposed in all of the Ni–Ni pairs at 4.02 Å)", "energy_meV_per_magnetic_atom": -3.3}, {"order": "parallel spins (0.1 μB on Ni)", "energy_meV_per_magnetic_atom": -0.6}, {"order": "no moments", "energy_meV_per_magnetic_atom": 0}]}, "ground_state": {"method": "r²SCAN", "program": "dft", "energy_above_hull_meV_per_atom": 0}, "notes_on_the_results": {"notes": ["By their coarse meshes of k-points, the list's energies can be several meV off.", "Learned potentials relaxed some other structures of this formula and put them higher, and DFT didn't calculate them, so one may still be lower.", "The magnetic order is undecided, since the lowest states are too close to rank with confidence. The values are for one of them. Spins are parallel out to 2.56 Å, and opposed in all of the Ni–Ni pairs at 4.02 Å and in none at 4.31 Å. The spins form alternating (001) layers, 3.7 Å apart. Only some starts reach its moments, and DFT often gives such a metal moments that the real one lacks, so this one's may not be real.", "This is the lowest state found from 14 collinear starts. The list's distances and energies, per Ni, are from rougher runs with fewer k-points, on the structure relaxed from parallel spins. With the full k-points, and relaxed only where that promised a gain, this state lies 2.6 meV per Ni below parallel spins. Relaxing this order promised next to no gain, so its structure is the one to which the parallel start relaxed."]}}